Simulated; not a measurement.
{"series": "Pairs of Be on a site of Ga with a defect on a site of O in β-Ga2O3, at the charge 0", "what_changes": "the partner", "about": "These values are gathered from the members' own records, and the series may have further members that aren't given here. A pair of members is compared in the methods that have both. The methods disagree on it if two put it in opposite orders, each by more than any stated margin, and it's otherwise too close to tell if one is within that margin. Signs are counted likewise. A percentage is null where the mean size is within the margin. Agreement between methods doesn't show that they're right.", "quantities": [{"quantity": "the relaxation volume, in Å³", "methods_and_checks": ["Plane-wave PAW DFT, from supercells' stresses, with each method on its own lattice. Against measurements, and as a share of their mean size, HSE06 missed the volumes of 12 dopants in Si, Ge, GaAs and diamond by 20% on average, the pressure shifts of 16 levels in Si, Ge, GaAs and InP by 19%, and the traceless dipoles of 6 defects in Si and diamond by 26%, with every clear sign right. Most of those levels' shifts are largely the band's own. No other host was checked, and so no oxide or nitride."], "members": [{"member": "Cl on a site of O", "HSE06": 0.9, "DD-r²SCAN": 1.2, "r²SCAN": 1.2}, {"member": "F on a site of O", "HSE06": -5.9, "DD-r²SCAN": -5.8, "r²SCAN": -6.0}], "agreement": {"margin": 0.7, "all methods": {"on_each_member's_sign": {"agree": 2, "disagree": 0}, "on_each_pair's_order": {"agree": 1, "disagree": 0}}, "DD-r²SCAN against HSE06": {"on_each_member's_sign": {"agree": 2, "disagree": 0}, "on_each_pair's_order": {"agree": 1, "disagree": 0}, "mean_difference": 0.2, "mean_absolute_difference_as_percent_of_the_mean_size": 5.9, "mean_absolute_difference_in_changes_between_members_as_percent_of_their_mean_size": 2.9}, "r²SCAN against HSE06": {"on_each_member's_sign": {"agree": 2, "disagree": 0}, "on_each_pair's_order": {"agree": 1, "disagree": 0}, "mean_difference": 0.1, "mean_absolute_difference_as_percent_of_the_mean_size": 5.9, "mean_absolute_difference_in_changes_between_members_as_percent_of_their_mean_size": 5.9}}}]}